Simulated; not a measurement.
{"formula": "Y6Ir5Al7", "space_group": "P6_3/mcm", "property": "Bader charges", "method": {"name": "r²SCAN, with Bader's analysis of the density", "program": "our DFT code", "known_error": "In our tests on over 100 crystals, our DFT code's and VASP's mean charges of an element differed by 0.01 e in the median, and by about 0.3 e at most, in perchlorates, where our DFT code's match a calculation with all the electrons."}, "notes": ["Sites are numbered by element in the order of the structure's list, and are given only where an element's atoms differ by 0.05 e or more.", "A Bader charge is not an oxidation state: in a salt it's usually smaller, and in an alloy it also counts how the atoms share the space.", "Our own script averages the atoms' charges, and gives any maximum of the density on a bond between two like atoms of a non-metal or metalloid to those atoms.", "Electrons between the atoms, as in an electride, count as an atom's unless the density has a maximum there.", "The values leave out spin–orbit coupling."], "structure": {"cell": {"a": 9.468, "c": 8.526}, "sites": [["Y", "12k", 0.3263, 0, 0.0566], ["Ir", "4d", "1/3", "2/3", 0], ["Ir", "6g", 0.8251, 0, 0.25], ["Al", "2b", 0, 0, 0], ["Al", "12j", 0.1701, 0.6716, 0.25]], "relaxed_in": "r²SCAN", "starting_structure": "a guess, made by putting other elements into another crystal's structure, and relaxing or resizing it with learned potentials"}, "values": {"mean_charges_e": {"Y": 1.58, "Ir": -3.51, "Al": 1.15}, "charges_of_unlike_sites_e": {"Ir1": -4.33, "Ir2": -2.97, "Al1": 1.39, "Al2": 1.11}, "mean_basin_volumes_Å3": {"Y": 15.0, "Ir": 33.1, "Al": 10.8}}, "ground_state": {"method": "r²SCAN", "program": "our DFT code", "energy_above_hull_meV_per_atom": 0, "magnetic_order": "none"}, "run_times": {"this_property": ["Our DFT code, r²SCAN single point with Bader charges (36 atoms, 162 k-points): 35 s on 16 vCPUs (Intel Xeon)."]}}